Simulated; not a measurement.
{"material": "I4/mmm TiAl₃(112) on P4₂/nmc ZrO₂(100)", "family": "metals on semiconductors and insulators", "design": {"substrate": "ZrO2 P4_2/nmc", "film": "TiAl3", "fit": 1}, "method": "One abrupt interface between two stoichiometric slabs in vacuum, at 0 K, with the film strained to the substrate. Indices are on the axes of each space group's standard setting. Each crystal was relaxed beforehand in r²SCAN+rVV10 in VASP. The learned potential PET-MAD ranked its faces and endings, and with D3 chose the arrangement, and but for magnetic metals and some other magnets set the film's thinning and inner displacements and each slab's far face, which DFT holds as they are. r²SCAN+rVV10 in our DFT code (PAW, 480 eV, dipole correction) relaxed up to 6 Å on each side of the interface, and the same atoms of each slab alone, for up to three pairs of endings. The values are those of the pair with the highest work of separation less the cost of its two cuts, which is the potential's less what the bare slabs gain in DFT. Band edges are those of the unstrained bulk crystals in HSE06, plus any spin–orbit shift from r²SCAN in VASP, lined up by the atoms' potentials in each slab's middle, and followed to the interface along any field there.", "check_against_measurements": {"summary": "The barriers were compared with published measurements on 249 pairs, whatever face was measured and with a pair's two barriers related by its measured gap, and were 0.45 eV off for electrons and 0.53 for holes (root mean square), with the largest misses on wide gaps. Their differences between two substrates under one metal beat predicting none, though for electrons only narrowly without the gaps of over 5 eV, but those between two metals on one substrate didn't: they were 0.44 eV off against 0.38, though 70% of those measured at 0.2 eV or more had the right sign. The works were compared with those of 62 pairs, mostly from liquid drops on ceramics or glass and then raised by 28% (the median by which the solid metals' calculated surface energies exceed their liquids' measured surface tensions), and were 0.76 J/m² too high on average, most of all on nitrides, SiC and diamond, and their differences were worse than predicting none (1.04 against 0.54 J/m²). The dipole is unchecked. Where two metals' barriers were calculated to differ by 0.65 eV or more, the measured difference was typically a third of that, so a ranking of metals is the calculation's, and may not hold in real contacts. The 25 electron barriers that were calculated at 0.6 eV or less, with 1.5 eV or more for holes, were 0.5 eV too low on average. About a fifth of the library was added after this comparison: most of its magnets, ordered alloys and semimetals, every crystal of over 24 atoms, and those with Pr, Nd or a noble gas. Eleven electron barriers with those metals, seven of them Cr's, were then 0.77 eV off, or 0.43 without Cr on BN, which was 2.2 eV too low. Three more were stopped unfinished.", "properties": {"electron barrier": {"bar": "missed, with an error in a change of substrate of 0.63 eV, against a bar of 0.40 and 1.31 for predicting no change", "least_change_taken_as_resolved": "0.65 eV"}, "hole barrier": {"bar": "missed, with an error in a change of substrate of 0.80 eV, against a bar of 0.40 and 1.71 for predicting no change", "least_change_taken_as_resolved": "0.8 eV"}}, "failed": {"a barrier's change between two metals on one substrate": "an error of 0.44 eV, against a bar of 0.40 and 0.38 for predicting no change", "work of separation": "an error in a change of 1.04 J/m², against a bar of 0.45 and 0.54 for predicting no change"}}, "known_limit": "Against measurements of liquid metals on crystals with a gap, this method's works of separation did worse than predicting no change. They are those of ideal, clean faces, and can be many times the measured ones, above all on diamond, SiC and nitrides.", "warnings": ["Nothing tests how far the two crystals would react in time, or whether this interface could be grown. Other faces, endings or oxygen contents can give very different values."], "caution": "Some of these results are doubtful; see the notes after them.", "substrate": {"formula": "ZrO2", "space_group": "P4_2/nmc", "lattice_lengths_A": [3.596, 3.596, 5.201], "face": "(100)", "cells_in_the_ending": 1, "outer_planes_before_relaxing": "ZrO₂, ZrO₂ at 1.8 Å", "on_the_relaxed_bare_face": "each element's outermost atom lies at a depth of 0.0 Å for O and 0.3 Å for Zr", "hse06_gap_eV": 5.69, "r2scan_rvv10_gap_without_spin_orbit_coupling_eV": 4.58, "spin_orbit_coupling_included": true, "bare_ionisation_energy_eV": 7.11, "bare_electron_affinity_eV": 1.42}, "film": {"formula": "TiAl3", "space_group": "I4/mmm", "lattice_lengths_A": [3.816, 3.816, 8.548], "face": "(112)", "cells_in_the_ending": 1, "outer_planes_before_relaxing": "TiAl₃, TiAl₃ at 2.3 Å", "on_the_relaxed_bare_face": "each element's outermost atom lies at a depth of 0.0 Å for Al and 0.2 Å for Ti", "note": "The lattice lengths are the unstrained crystal's, and the bare levels the strained film's.", "bare_work_function_eV": 4.18}, "fit": "2 cells of TiAl₃(112) on 3 of ZrO₂(100), with [11-1] along [001], in 56.1 Å² and 147 atoms; the film is strained by +2.9% and +0.0% in the plane and −0.3% along its normal", "values": {"electron_barrier_eV": 1.17, "hole_barrier_eV": 4.52, "work_of_separation_J_per_m2": 1.41, "shortest_distance_across_A": 1.95, "interface_dipole_eV": 1.59}, "standard_errors": {}, "definitions": {"electron_barrier_eV": "The substrate's conduction edge less the Fermi level.", "hole_barrier_eV": "The Fermi level less the substrate's valence edge.", "work_of_separation_J_per_m2": "The energy to part the interface into two relaxed slabs, with the film still strained.", "shortest_distance_across_A": "The shortest distance between an atom of the substrate and one of the film.", "interface_dipole_eV": "How far joining raises the film's levels against the substrate's, from where a common vacuum level puts them."}, "search": ["the learned potential PET-MAD, with D3's dispersion, relaxed 32 placings, and has a work of separation of 1.68 J/m² for this one", "ZrO₂ ends, before relaxing and in one cell of its face, in ZrO₂, ZrO₂ at 1.8 Å", "TiAl₃ ends, before relaxing and in one cell of its face, in TiAl₃, TiAl₃ at 2.3 Å"], "other_endings": [], "bonding": "shortest distance across 1.95 Å (Al–O, the film's atom first); contacts within 1.17 times their covalent radii and 0.7 Å of both atoms' shortest: Al–O 3.6 per nm² at 1.95–1.97 Å, Ti–O 3.6 per nm² at 1.99–2.03 Å, Al–Zr 7.1 per nm² at 2.94–3.03 Å", "structure": {"cell_A": [[0.0, 5.201, 0.0], [-10.788, 0.0, 0.0], [0.0, 0.0, 46.08]], "symbols": "Zr O O Zr O O Zr O O Zr O O Zr O O Zr O O Zr O O Zr O O Zr O O Zr O O Zr O O Zr O O Zr O O Zr O O Zr O O Zr O O Zr O O Zr O O Zr O O Zr O O Zr O O Zr O O Zr O O Zr O O Zr O O Zr O O Zr O O Zr O O Zr O O Zr O O Zr O O Zr O O Zr O O Ti Al Al Al Ti Al Al Al Ti Al Al Al Ti Al Al Al Ti Al Al Al Ti Al Al Al Ti Al Al Al Ti Al Al Al Ti Al Al Al Ti Al Al Al Ti Al Al Al Ti Al Al Al", "substrate_atoms": 99, "positions_from_the_learned_potential_A": [[-7.19, 2.11, 7.43], [-5.39, 0.98, 7.09], [-5.39, 3.43, 7.14], [-5.39, 4.76, 8.69], [-7.19, 0.75, 8.94], [-7.19, 3.39, 8.98], [-7.19, 2.55, 10.91], [-5.39, 1.6, 10.91], [-5.4, 4.19, 10.75], [-5.39, 0.0, 12.6], [-7.19, 1.04, 12.6], [-7.19, 3.64, 12.6], [-7.19, 2.6, 14.39], [-5.39, 1.56, 14.39], [-5.39, 4.16, 14.39], [-5.39, 0.0, 16.19], [-7.19, 1.04, 16.19], [-7.19, 3.64, 16.19], [-7.19, 2.6, 17.99], [-5.39, 1.56, 17.99], [-5.39, 4.16, 17.99], [-5.39, 0.0, 19.79], [-7.19, 1.04, 19.79], [-7.19, 3.64, 19.79], [-7.19, 2.56, 21.54], [-5.38, 1.56, 21.56], [-5.5, 4.14, 21.59], [-5.4, 5.05, 23.47], [-7.18, 1.02, 23.38], [-7.31, 3.64, 23.38], [-7.1, 2.39, 25.06], [-5.3, 1.13, 25.33], [-5.41, 3.69, 25.02], [-3.6, 2.11, 7.43], [-1.8, 0.98, 7.09], [-1.8, 3.43, 7.14], [-1.8, 4.76, 8.69], [-3.59, 0.75, 8.94], [-3.6, 3.39, 8.98], [-3.59, 2.55, 10.91], [-1.8, 1.6, 10.91], [-1.8, 4.19, 10.75], [-1.8, 0.0, 12.6], [-3.6, 1.04, 12.6], [-3.6, 3.64, 12.6], [-3.6, 2.6, 14.39], [-1.8, 1.56, 14.39], [-1.8, 4.16, 14.39], [-1.8, 0.0, 16.19], [-3.6, 1.04, 16.19], [-3.6, 3.64, 16.19], [-3.6, 2.6, 17.99], [-1.8, 1.56, 17.99], [-1.8, 4.16, 17.99], [-1.8, 0.0, 19.79], [-3.6, 1.04, 19.79], [-3.6, 3.64, 19.79], [-3.58, 2.54, 21.51], [-1.72, 1.5, 21.72], [-1.76, 4.12, 21.57], [-1.8, 5.04, 23.4], [-3.59, 1.03, 23.37], [-3.62, 3.7, 23.23], [-3.66, 2.49, 24.94], [-2.08, 1.18, 25.54], [-1.87, 3.7, 24.96], [-0.0, 2.11, 7.43], [-8.99, 0.98, 7.09], [-8.99, 3.43, 7.14], [-8.99, 4.76, 8.69], [-10.79, 0.75, 8.94], [-0.0, 3.39, 8.98], [-10.78, 2.55, 10.91], [-8.99, 1.6, 10.91], [-8.99, 4.19, 10.75], [-8.99, 0.0, 12.6], [0.0, 1.04, 12.6], [0.0, 3.64, 12.6], [0.0, 2.6, 14.39], [-8.99, 1.56, 14.39], [-8.99, 4.16, 14.39], [-8.99, 0.0, 16.19], [0.0, 1.04, 16.19], [0.0, 3.64, 16.19], [0.0, 2.6, 17.99], [-8.99, 1.56, 17.99], [-8.99, 4.16, 17.99], [-8.99, 0.0, 19.79], [0.0, 1.04, 19.79], [0.0, 3.64, 19.79], [-10.75, 2.6, 21.5], [-9.04, 1.48, 21.72], [-8.99, 4.12, 21.59], [-8.97, 4.94, 23.5], [-10.74, 0.86, 23.91], [-10.73, 3.58, 23.33], [-0.28, 2.48, 25.17], [-8.14, 0.73, 25.75], [-9.1, 3.41, 25.32], [-10.48, 4.0, 38.88], [-2.39, 3.75, 38.99], [-1.01, 1.33, 38.95], [-9.17, 1.33, 38.95], [-2.39, 0.22, 36.74], [-10.48, 0.26, 36.65], [-9.14, 2.84, 36.69], [-1.04, 2.84, 36.69], [-10.49, 1.72, 34.42], [-2.4, 1.73, 34.42], [-1.05, 4.32, 34.42], [-9.13, 4.33, 34.42], [-2.39, 3.2, 32.15], [-10.49, 3.21, 32.15], [-9.14, 0.6, 32.15], [-1.04, 0.61, 32.15], [-10.45, 4.7, 29.88], [-2.4, 4.73, 29.92], [-1.05, 2.1, 29.94], [-9.09, 2.13, 29.87], [-2.31, 1.01, 27.47], [-10.47, 1.14, 27.79], [-9.11, 3.53, 27.28], [-1.01, 3.63, 27.81], [-5.09, 4.0, 38.88], [-7.78, 3.75, 38.99], [-6.4, 1.33, 38.95], [-3.78, 1.33, 38.95], [-7.79, 0.22, 36.74], [-5.09, 0.26, 36.65], [-3.75, 2.84, 36.69], [-6.43, 2.84, 36.69], [-5.09, 1.72, 34.42], [-7.79, 1.73, 34.42], [-6.44, 4.32, 34.42], [-3.73, 4.33, 34.42], [-7.79, 3.2, 32.15], [-5.1, 3.21, 32.15], [-3.75, 0.6, 32.15], [-6.43, 0.61, 32.15], [-5.1, 4.7, 29.79], [-7.77, 4.67, 29.93], [-6.42, 2.05, 29.91], [-3.74, 2.09, 29.87], [-7.83, 0.86, 27.59], [-5.1, 1.02, 27.23], [-3.71, 3.6, 27.73], [-6.48, 3.51, 27.76]], "relaxed_positions_A": [[-7.19, 2.11, 7.43], [-5.39, 0.98, 7.09], [-5.39, 3.43, 7.14], [-5.39, 4.76, 8.69], [-7.19, 0.75, 8.94], [-7.19, 3.39, 8.98], [-7.19, 2.55, 10.91], [-5.39, 1.6, 10.91], [-5.4, 4.19, 10.75], [-5.39, 0.0, 12.6], [-7.19, 1.04, 12.6], [-7.19, 3.64, 12.6], [-7.19, 2.6, 14.39], [-5.39, 1.56, 14.39], [-5.39, 4.16, 14.39], [-5.39, 0.0, 16.19], [-7.19, 1.04, 16.19], [-7.19, 3.64, 16.19], [-7.19, 2.6, 17.99], [-5.39, 1.56, 17.99], [-5.39, 4.16, 17.99], [-5.39, 0.0, 19.79], [-7.19, 1.04, 19.79], [-7.19, 3.64, 19.79], [-7.21, 2.57, 21.54], [-5.39, 1.59, 21.51], [-5.5, 4.17, 21.58], [-5.43, 4.96, 23.5], [-7.21, 0.97, 23.33], [-7.29, 3.57, 23.42], [-7.09, 2.26, 25.03], [-5.31, 1.04, 25.3], [-5.41, 3.59, 25.05], [-3.6, 2.11, 7.43], [-1.8, 0.98, 7.09], [-1.8, 3.43, 7.14], [-1.8, 4.76, 8.69], [-3.59, 0.75, 8.94], [-3.6, 3.39, 8.98], [-3.59, 2.55, 10.91], [-1.8, 1.6, 10.91], [-1.8, 4.19, 10.75], [-1.8, 0.0, 12.6], [-3.6, 1.04, 12.6], [-3.6, 3.64, 12.6], [-3.6, 2.6, 14.39], [-1.8, 1.56, 14.39], [-1.8, 4.16, 14.39], [-1.8, 0.0, 16.19], [-3.6, 1.04, 16.19], [-3.6, 3.64, 16.19], [-3.6, 2.6, 17.99], [-1.8, 1.56, 17.99], [-1.8, 4.16, 17.99], [-1.8, 0.0, 19.79], [-3.6, 1.04, 19.79], [-3.6, 3.64, 19.79], [-3.58, 2.53, 21.53], [-1.73, 1.54, 21.68], [-1.76, 4.15, 21.59], [-1.8, 5.05, 23.43], [-3.61, 1.0, 23.33], [-3.66, 3.66, 23.25], [-3.66, 2.42, 24.92], [-2.06, 1.12, 25.47], [-1.89, 3.65, 24.92], [-0.0, 2.11, 7.43], [-8.99, 0.98, 7.09], [-8.99, 3.43, 7.14], [-8.99, 4.76, 8.69], [-10.79, 0.75, 8.94], [-0.0, 3.39, 8.98], [-10.78, 2.55, 10.91], [-8.99, 1.6, 10.91], [-8.99, 4.19, 10.75], [-8.99, 0.0, 12.6], [0.0, 1.04, 12.6], [0.0, 3.64, 12.6], [0.0, 2.6, 14.39], [-8.99, 1.56, 14.39], [-8.99, 4.16, 14.39], [-8.99, 0.0, 16.19], [0.0, 1.04, 16.19], [0.0, 3.64, 16.19], [0.0, 2.6, 17.99], [-8.99, 1.56, 17.99], [-8.99, 4.16, 17.99], [-8.99, 0.0, 19.79], [0.0, 1.04, 19.79], [0.0, 3.64, 19.79], [-10.73, 2.64, 21.54], [-9.01, 1.62, 21.49], [-9.0, 4.24, 21.64], [-8.97, 4.83, 23.77], [-10.72, 0.86, 23.8], [-10.71, 3.55, 23.41], [-0.32, 2.41, 25.17], [-8.22, 0.62, 25.63], [-9.11, 3.33, 25.36], [-10.48, 3.85, 38.91], [-2.39, 3.6, 39.02], [-1.0, 1.18, 38.98], [-9.17, 1.18, 38.98], [-2.39, 0.07, 36.77], [-10.48, 0.11, 36.67], [-9.14, 2.69, 36.72], [-1.03, 2.69, 36.71], [-10.48, 1.57, 34.45], [-2.4, 1.57, 34.45], [-1.05, 4.17, 34.45], [-9.13, 4.17, 34.45], [-2.39, 3.05, 32.17], [-10.49, 3.06, 32.17], [-9.14, 0.45, 32.18], [-1.03, 0.46, 32.18], [-10.45, 4.55, 29.91], [-2.39, 4.61, 29.93], [-1.06, 1.97, 29.95], [-9.09, 1.99, 29.9], [-2.34, 0.87, 27.46], [-10.49, 1.05, 27.8], [-9.13, 3.41, 27.33], [-1.05, 3.53, 27.79], [-5.09, 3.85, 38.91], [-7.78, 3.6, 39.02], [-6.4, 1.18, 38.98], [-3.78, 1.18, 38.98], [-7.78, 0.07, 36.77], [-5.09, 0.11, 36.67], [-3.75, 2.69, 36.72], [-6.43, 2.69, 36.71], [-5.09, 1.57, 34.45], [-7.79, 1.57, 34.45], [-6.44, 4.17, 34.45], [-3.73, 4.17, 34.45], [-7.79, 3.05, 32.17], [-5.09, 3.06, 32.17], [-3.74, 0.45, 32.18], [-6.43, 0.46, 32.18], [-5.11, 4.55, 29.79], [-7.79, 4.55, 29.94], [-6.43, 1.89, 29.94], [-3.75, 1.93, 29.89], [-7.86, 0.73, 27.58], [-5.12, 0.89, 27.24], [-3.71, 3.44, 27.74], [-6.54, 3.33, 27.79]], "largest_force_eV_per_A": 0.052}, "notes_on_the_results": {"warnings": ["The joined cell has rearranged, moving an atom of O in ZrO₂ by 1.3 Å, and another search could end elsewhere."]}, "run_times": ["structure search with the learned potential PET-MAD and D3 (147 atoms): 414 s on 16 vCPUs (AMD EPYC).", "r²SCAN+rVV10 potentials and edges of a bulk crystal in our DFT code (6 atoms): 4 s on 16 vCPUs (AMD EPYC).", "HSE06 band edges of a bulk crystal in our DFT code (6 atoms): 6 s on 16 vCPUs (AMD EPYC).", "r²SCAN+rVV10 relaxation of a slab in our DFT code, 3 runs (48 to 147 atoms): 35 to 658 s each on 16 vCPUs (AMD EPYC).", "r²SCAN+rVV10 single point of a slab in our DFT code, 3 runs (48 to 147 atoms): 24 to 489 s each on 16 vCPUs (AMD EPYC, Intel Xeon)."]}